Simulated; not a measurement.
{"film": "amorphous In–Ga–Zn oxide (In:Ga:Zn = 3:1:1)", "defect": "one F in place of an O", "series": "F atoms in place of O in amorphous In–Ga–Zn oxide (In:Ga:Zn = 3:1:1), from site to site", "method": "Plane-wave PAW DFT in our DFT code, at the one k-point (¼, ¼, ¼) and at the film's own fixed lattice. r²SCAN found the structures, with the middle of a smooth cutoff at 330 eV in the searches and then at 540 eV. HSE06, DD-PBE0 and HISS are single points at those structures, at 510 eV. DD-PBE0 has 1/ε∞ = 0.26 of exact exchange, by the film's calculated ε∞, and HISS is a double range-separated hybrid. An even number of electrons was relaxed without spin, and then tested for a lower magnetic state in r²SCAN, but not in the hybrids. \"HSE06, relaxed\" is no single point, but has each structure converged again in HSE06. At each charge DFT relaxed starting structures about the site. Where a first round of those gave a form of the wanted sort, with an even number of electrons, a learned potential proposed more. The lowest form of that sort was taken, which needn't be the lowest in the cell. Where hops were searched, it then settled, step by step, into any lower minimum that it reaches with its charge kept, either over less than 0.2 eV or, if that minimum is no hop away, by a way no higher than its lowest hop. The film wasn't annealed about it. At +1 it's the ion F⁻ at the chosen O's site, or within 2.5 Å of it. At −1, r²SCAN searched for a form that traps two further electrons on metals, of which one lies within 4.2 Å of that site or of the ion. Where there is none, or the level (+1/−1) lies over the conduction edge, it's a shallow donor as far as this search shows, and any such trap is at most metastable. Its starts had the ion at or beside its site, so that form and level are for an ion that has had no time to diffuse away. Parting into a neutral vacancy and a distant ion is often lower, and is estimated apart, where both were calculated. That adds the vacancy's formation energy to that of the added ion that is its cell's lowest in r²SCAN, with no interaction or barrier. Charge 0 wasn't searched, since all three traps of one electron that we tested gave it to the band in a larger cell. A hop moves the defect by over 1.5 Å, or changes which anions are bonded to each other. It keeps its charge all the way, and in r²SCAN has a barrier back of at least 0.15 eV. Ways on which the charge leaves for a band weren't aimed at, and don't count. A move of under 2.5 Å counts only if the ion both loses a metal and gains one. Changing places with an O was hardly searched. A hop may only cross the void that it's in, and leaving that can take several times as much, so the lowest doesn't show how mobile it is. Its hops were aimed at places between the film's atoms. Most leave its own site vacant, though an O may move in. Those by way of a second vacancy, which may be far lower, weren't searched. A hop's barrier is r²SCAN's highest saddle over the start, with no zero-point energy or correction for images. Where it has several, those within 0.1 eV of that one were tested too, and some lower ones, as where its prefactor is large. Its rate adds the waiting time over any of them that lengthens the wait by a quarter or more in some method. An untested one may still be the slowest. A rate is along that one way, and counts no time in any minimum but the start. A hop's end may fall further. A single hop may be undone, so these aren't the activation energies of diffusion. Climbing-image nudged elastic bands (NEBs) ran towards the likeliest neighbouring minima. A saddle was sought at each hump, and any that converged was relaxed down both sides, until saddles, or NEBs with no hump, joined the two ends, or a few rounds had run. The lowest hops found are given, with each sort of end in turn. Rates are from harmonic transition-state theory with quantum modes and no thermal expansion, times Skodje and Truhlar's tunnelling factor for a parabolic barrier. A prefactor is one saddle's rate divided by exp(−barrier/kT), so it includes the zero-point energy, which the barrier leaves out. Every method's rate has r²SCAN's prefactor, in which any other mode within 15 cm⁻¹ of zero counts as 15. The modes are the whole cell's, at the lower cutoff. Structures and charges are r²SCAN's. A way that was still unjoined after a few rounds of NEBs was dropped, unless those put it under every joined hop, in which case more were run. In, Ga and Zn count as bonded to O, F or N within 2.65, 2.35 and 2.5 Å, and to Cl within 0.35 more. Two anions are bonded within 2.1 Å, or 2.3 with Cl. A metal's count of O leaves out an added O₂. Its bond to O is broken or made if it passes that length by 0.15 Å on both sides.", "film's_making": "The film is modelled by 8 cubic, periodic and stoichiometric cells of 168 atoms, with no surface and no hydrogen of their own. A learned potential cooled each from a melt, at 10 K/ps from 1,900 to 700 K, at no pressure. r²SCAN relaxed the cells to zero pressure, though a cube keeps a shear stress of about 1 GPa, and aged them: it put a vacancy (neutral, and +2) or a proton at each O, or a hydride beside each metal atom, relaxed, undid that and relaxed again, and kept any form that was over 0.04 eV lower with no O–O or metal–metal bond. A wider search can still find lower ones. A sputtered or ALD film isn't made so, and its structure may differ.", "known_errors": "At 14 sites of seven such defects in two compositions, r²SCAN's search was repeated with about twice the starts and paths. Two, of F and Cl in an O's place, found lower starts and hadn't ended. Of the others' 14 lowest barriers, eight stayed within 0.05 eV, and six fell, by 3 to 23%, so a lower hop is often missed. Converged again in cells four times as large, in r²SCAN at the lower cutoff, 13 barriers moved by 0.06 eV (root mean square; 4% of their mean), and one of them by about 20%. Another, which moves 26 atoms, didn't converge there. At the same structures, 94 r²SCAN barriers, none of them O₂'s, differed in VASP by 0.05 eV (root mean square; 4% of their mean), and the oxide ion's by 9%. Against the RPA at the same structures, 131 barriers of F, Cl, N₂ and the oxide ion differed by 8% in r²SCAN, 4% in HSE06, 5% in DD-PBE0 and 14% in HISS (root mean squares, over their mean of 1.3 eV). These defects' prefactors weren't tested, and nor was the harmonic approximation.", "lab_check": "We know of no measured barrier or rate that is surely this defect's, so these values are unchecked.", "cell": {"atoms": "In42 Ga14 Zn14 O98", "side_Å": 12.97, "film's_density_g/cm³": 6.27}, "site": "cell 8, site 108 (In2Zn), an O that was chosen at random, apart from its cell's others, though its defect then led to a lower form of the cell", "charges": [{"charge": "+1", "start": {"it_is": "a fluoride ion", "its_anions": [{"atom": "F", "its_metals_(and_how_many_O_each_has)": "Zn at 1.95 Å (3 O), In at 2.16 Å (5 O), In at 2.26 Å (4 O)", "Bader_charge_e": -0.8}]}, "search": "18 relaxations at neighbouring places, 17 NEBs and 21 saddles, some of which may be the same", "hops": [{"hop": "F moves to another place", "its_move_Å": 3.46, "its_metals": {"kept": "In", "lost": "InZn", "gained": "InZn"}, "from_its_site_at_the_start_and_the_end_Å": [0.7, 3.5], "an_O_ends_within_1_Å_of_where_it_was": false, "saddles_on_the_way": 2, "film's_change": {"furthest_move": "F by 3.46 Å", "move_over_0.5_Å": "1 F and 2 O", "bonds_broken": "1 Ga–O", "bonds_made": "2 In–O"}, "saddle": {"its_unstable_mode_moves_most": "F", "its_anions": [{"atom": "F", "its_metals_(and_how_many_O_each_has)": "In at 2.04 Å (4 O), In at 2.65 Å (5 O)", "Bader_charge_e": -0.78}], "atoms_within_3.5_Å_of_the_moving_F_xyz": "F 0.00 0.00 0.00; In -0.58 0.36 1.93; O 1.50 -0.08 2.08; In 2.55 0.65 0.31; O 1.99 0.65 -1.79; O -0.48 2.20 -1.68; O -1.48 -0.92 -2.25; O -1.55 2.11 1.43; Ga -1.27 0.90 -2.63; O -1.74 -1.35 2.34; O 3.06 -1.35 0.06; Zn -1.37 3.05 -0.23; In 1.93 -2.28 1.54; O 0.35 -3.29 0.61; Zn -1.51 -2.88 1.05", "imaginary_wavenumber_cm⁻¹": 96}, "end": {"it_is": "a fluoride ion", "its_anions": [{"atom": "F", "its_metals_(and_how_many_O_each_has)": "In at 2.10 Å (4 O), In at 2.31 Å (5 O), Zn at 2.40 Å (4 O)", "Bader_charge_e": -0.79}]}, "end_over_the_start_eV": {"r²SCAN": 0.67, "HSE06": 0.64, "DD-PBE0": 0.64, "HISS": 0.61, "HSE06, relaxed": 0.63}, "barrier_eV": {"r²SCAN": 1.24, "HSE06": 1.26, "DD-PBE0": 1.27, "HISS": 1.3, "HSE06, relaxed": 1.25}, "barrier's_range_across_methods": {"eV": 0.06, "percent_of_their_mean": 5}, "zero-point_change_eV": 0.0, "rates": {"100 °C": {"prefactor_THz": 6.5, "log10_of_the_rate_per_second": {"r²SCAN": -3.9, "HSE06": -4.2, "DD-PBE0": -4.3, "HISS": -4.8, "HSE06, relaxed": -4.1}, "range_in_decades": 0.9}, "250 °C": {"prefactor_THz": 6.9, "log10_of_the_rate_per_second": {"r²SCAN": 0.9, "HSE06": 0.7, "DD-PBE0": 0.6, "HISS": 0.3, "HSE06, relaxed": 0.8}, "range_in_decades": 0.6}, "400 °C": {"prefactor_THz": 7.1, "log10_of_the_rate_per_second": {"r²SCAN": 3.6, "HSE06": 3.4, "DD-PBE0": 3.4, "HISS": 3.1, "HSE06, relaxed": 3.5}, "range_in_decades": 0.5}}}], "barriers_of_the_other_hops_that_were_found,_in_r²SCAN_at_the_lower_cutoff_eV": [2.44, 2.78]}], "note_on_the_runs": "A run of rough relaxations has up to four, with the time of all and the steps of the longest.", "run_times": ["rough r²SCAN relaxations of a search, in our DFT code, 5 runs (168 atoms): 367 to 1,416 s each on 4 vCPUs (AMD EPYC, Intel Xeon).", "rough r²SCAN bands, with their saddles and descents, in our DFT code, 17 runs (168 atoms): 198 to 5,149 s each on 4 vCPUs (AMD EPYC, Intel Xeon).", "r²SCAN saddle search and single point, in our DFT code (168 atoms): 437 s on 8 vCPUs (Intel Xeon).", "single points in HSE06, DD-PBE0, HISS, with the search for lower states, in our DFT code, 2 runs (168 atoms): 41 to 49 s each on one H100.", "HSE06 saddle search and single point, in our DFT code (168 atoms): 32 s on one H100.", "r²SCAN relaxation and single point, in our DFT code (168 atoms): 393 s on 8 vCPUs (Intel Xeon).", "HSE06 relaxation and single point, in our DFT code (168 atoms): 29 s on one H100.", "the whole cell's rough r²SCAN force constants, by finite differences, in our DFT code, 2 runs (168 atoms): 205 to 217 s each on one H100."]}